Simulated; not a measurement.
{"formula": "La3Pt4Ga4", "space_group": "Immm", "property": "orbital make-up of the electronic states", "method": {"name": "r²SCAN, with Löwdin's projections of the states", "program": "our DFT code", "known_error": "In our tests on 61 crystals, our DFT code and VASP agreed within 0.05 eV on a centre and 1 point on a share nine times in ten, but another choice of orbitals often changes a share by 10 to 60% of itself, and typically moves a centre by 0.1 eV, or by 0.3 for an early metal's d and 0.7 for a metal's p."}, "notes": ["Our DFT code projects the states on free atoms' orbitals, made orthogonal by Löwdin's method, and our own script averages over energy, so counts and shares are approximate.", "A shell's centre is the mean energy of the middle 80% of its filled states, over all its element's atoms, and its marks are the means around their 10% and 90% points. Its count includes its share of the bonds, so a formally empty shell has one too.", "Energies are from the Fermi level, and states are counted down to −12 eV, or −17 for La 5d, Ga 4s and Ga 4p. A shell may have gaps between its marks, so its centre is a mean and needn't be a level. Weight in a distant band can pull a mark far out, and the centre too.", "Densities of states are of both spins, and are converged to about 5%, except beside narrow peaks and in dips. Those at the Fermi level are averaged over about 0.1 eV, so beside a steep edge they take in its tail.", "The rest of the states lies in shells that aren't named, such as most elements' outer s, or in no orbital, as between the atoms. Most metals' empty p shells aren't projected on, so their neighbours' counts and shares take in part of that weight.", "The d shell of La is wide enough to take in part of the neighbours' states, so its weight in the filled states and at the Fermi level can be too high.", "The f shell of La is empty in the free atom, so its count is mixed in from other states, and its weight in the filled states and at the Fermi level depends much on the projection.", "These states are calculated without spin–orbit coupling, which would split Pt 5d."], "structure": {"cell": {"a": 4.233, "b": 7.364, "c": 14.448}, "sites": [["La", "2a", 0, 0, 0], ["La", "4j", 0.5, 0, 0.3752], ["Pt", "4h", 0, 0.2082, 0.5], ["Pt", "4i", 0, 0, 0.2157], ["Ga", "8l", 0, 0.3065, 0.3251]], "relaxed_in": "r²SCAN", "starting_structure": "a guess, made by putting other elements into another crystal's structure, and relaxing or resizing it with learned potentials"}, "values": {"filled_shells": {"La 5d": {"electrons_per_atom": 2.1, "centre_eV": -3.06, "lower_mark_eV": -6.5, "upper_mark_eV": -0.4}, "La 4f": {"electrons_per_atom": 0.2, "centre_eV": -2.31, "lower_mark_eV": -4.4, "upper_mark_eV": -0.3}, "Pt 5d": {"electrons_per_atom": 8.9, "centre_eV": -3.59, "lower_mark_eV": -4.8, "upper_mark_eV": -2.4}, "Ga 4s": {"electrons_per_atom": 1.1, "centre_eV": -6.61, "lower_mark_eV": -8.9, "upper_mark_eV": -1.8}, "Ga 4p": {"electrons_per_atom": 2.1, "centre_eV": -3.13, "lower_mark_eV": -6.8, "upper_mark_eV": -0.5}}, "states_at_the_fermi_level_per_eV_per_atom": 0.47, "mean_states_per_eV_per_atom_in_ranges_from_the_fermi_level": {"−1.5 to 0 eV": 0.44, "−0.3 to 0 eV": 0.46, "0 to 0.3 eV": 0.45, "0 to 1.5 eV": 0.51}, "shares_at_the_fermi_level_percent": {"La 5d": 41, "Ga 4p": 28, "Pt 5d": 11, "La 4f": 5, "Ga 4s": 3, "the rest": 12}, "states_at_the_fermi_level_per_eV_per_atom_of_its_element": {"La 5d": 0.7, "La 4f": 0.082, "Pt 5d": 0.15, "Ga 4s": 0.037, "Ga 4p": 0.36}}, "ground_state": {"method": "r²SCAN", "program": "our DFT code", "energy_above_hull_meV_per_atom": 0, "magnetic_order": "none"}, "notes_on_the_results": {"notes": ["Within 1.5 eV of the Fermi level the density of states, per eV and atom and averaged over about 0.1 eV, is highest (0.60) at +0.90 eV. Within 1.5 eV of the Fermi level it is lowest (0.31) at the upper end of that range."]}, "run_times": {"this_property": ["Our DFT code, r²SCAN single point with density of states (11 atoms, 9×9×9 k-mesh, 16×16×16 k-mesh for the density of states): 88 s on 16 vCPUs (AMD EPYC)."]}}